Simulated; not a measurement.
{"formula": "Ba3Si2P4", "space_group": "C2/c", "property": "infrared spectrum", "method": {"name": "r²SCAN+rVV10, from the harmonic vibrations at Γ and the Born charges, with the response to a field in r²SCAN", "program": "dft", "known_error": "In our tests of r²SCAN on 200 measured infrared and Raman lines of 41 crystals, half of the frequencies were within 1.6% and nine in ten within 7%, soft ones worst, but no intensity was compared with a measurement."}, "notes": ["By symmetry, the optical modes are 12Ag + 15Bg, seen in Raman spectra alone; and 11Au + 13Bu, seen in infrared spectra alone.", "Only a few kinds of bond are examined in naming a mode's motion, so it may also stretch others.", "The lines are at their harmonic, transverse frequencies. Stability away from Γ wasn't calculated. Intensities are areas, averaged over directions and for a mole of the formula as it's written. A relative one has the largest as 100, and is null where symmetry forbids the line. Brackets give the direction of the field that is absorbed. Only the main shares of the kinetic energy are given."], "caution": "The crystal's structure or ground state is in some doubt; see the notes after the results.", "values": {"infrared_active_lines": 24, "strongest_line_cm-1": 411, "its_intensity_km_per_mol": 1303, "total_intensity_km_per_mol": 4936, "highest_polar_longitudinal_frequency_cm-1": 475, "lines": [{"frequency_cm-1": 37, "symmetry": "Bu (⊥ b)", "relative_intensity": 4, "raman_active": false, "kinetic_energy": "Ba 91%"}, {"frequency_cm-1": 44, "symmetry": "Bg", "relative_intensity": null, "raman_active": true, "kinetic_energy": "Ba 90%"}, {"frequency_cm-1": 55, "symmetry": "Bg", "relative_intensity": null, "raman_active": true, "kinetic_energy": "Ba 87%"}, {"frequency_cm-1": 57, "symmetry": "Ag", "relative_intensity": null, "raman_active": true, "kinetic_energy": "Ba 89%"}, {"frequency_cm-1": 70, "symmetry": "Bu (⊥ b)", "relative_intensity": 5, "raman_active": false, "kinetic_energy": "Ba 87%"}, {"frequency_cm-1": 77, "symmetry": "Au (∥ b)", "relative_intensity": 1, "raman_active": false, "kinetic_energy": "Ba 92%"}, {"frequency_cm-1": 77, "symmetry": "Bg", "relative_intensity": null, "raman_active": true, "kinetic_energy": "Ba 95%"}, {"frequency_cm-1": 79, "symmetry": "Bu (⊥ b)", "relative_intensity": 1, "raman_active": false, "kinetic_energy": "Ba 89%"}, {"frequency_cm-1": 79, "symmetry": "Ag", "relative_intensity": null, "raman_active": true, "kinetic_energy": "Ba 97%"}, {"frequency_cm-1": 82, "symmetry": "Bg", "relative_intensity": null, "raman_active": true, "kinetic_energy": "Ba 87%"}, {"frequency_cm-1": 90, "symmetry": "Au (∥ b)", "relative_intensity": 6, "raman_active": false, "kinetic_energy": "Ba 61%, P 26%"}, {"frequency_cm-1": 92, "symmetry": "Bg", "relative_intensity": null, "raman_active": true, "kinetic_energy": "Ba 88%"}, {"frequency_cm-1": 99, "symmetry": "Ag", "relative_intensity": null, "raman_active": true, "kinetic_energy": "Ba 97%"}, {"frequency_cm-1": 99, "symmetry": "Bu (⊥ b)", "relative_intensity": 11, "raman_active": false, "kinetic_energy": "Ba 40%, P 36%, Si 25%"}, {"frequency_cm-1": 103, "symmetry": "Bu (⊥ b)", "relative_intensity": 2, "raman_active": false, "kinetic_energy": "Ba 86%"}, {"frequency_cm-1": 104, "symmetry": "Bg", "relative_intensity": null, "raman_active": true, "kinetic_energy": "Ba 92%"}, {"frequency_cm-1": 117, "symmetry": "Au (∥ b)", "relative_intensity": 18, "raman_active": false, "kinetic_energy": "Ba 67%, P 23%"}, {"frequency_cm-1": 134, "symmetry": "Bu (⊥ b)", "relative_intensity": 27, "raman_active": false, "kinetic_energy": "Ba 40%, P 35%, Si 25%"}, {"frequency_cm-1": 138, "symmetry": "Bg", "relative_intensity": null, "raman_active": true, "kinetic_energy": "P 49%, Ba 29%, Si 22%"}, {"frequency_cm-1": 157, "symmetry": "Ag", "relative_intensity": null, "raman_active": true, "kinetic_energy": "P 66%, Si 30%"}, {"frequency_cm-1": 160, "symmetry": "Au (∥ b)", "relative_intensity": 0, "raman_active": false, "kinetic_energy": "P 69%, Si 31%"}, {"frequency_cm-1": 163, "symmetry": "Bu (⊥ b)", "relative_intensity": 9, "raman_active": false, "kinetic_energy": "P 58%, Si 27%, Ba 15%"}, {"frequency_cm-1": 180, "symmetry": "Bg", "relative_intensity": null, "raman_active": true, "kinetic_energy": "P 54%, Si 30%, Ba 16%"}, {"frequency_cm-1": 190, "symmetry": "Bg", "relative_intensity": null, "raman_active": true, "kinetic_energy": "P 92%"}, {"frequency_cm-1": 192, "symmetry": "Ag", "relative_intensity": null, "raman_active": true, "kinetic_energy": "P 77%, Si 18%"}, {"frequency_cm-1": 201, "symmetry": "Au (∥ b)", "relative_intensity": 10, "raman_active": false, "kinetic_energy": "P 92%"}, {"frequency_cm-1": 204, "symmetry": "Bu (⊥ b)", "relative_intensity": 15, "raman_active": false, "kinetic_energy": "P 93%"}, {"frequency_cm-1": 206, "symmetry": "Ag", "relative_intensity": null, "raman_active": true, "kinetic_energy": "P 88%"}, {"frequency_cm-1": 210, "symmetry": "Bu (⊥ b)", "relative_intensity": 14, "raman_active": false, "kinetic_energy": "P 93%"}, {"frequency_cm-1": 213, "symmetry": "Au (∥ b)", "relative_intensity": 0, "raman_active": false, "kinetic_energy": "P 93%"}, {"frequency_cm-1": 217, "symmetry": "Bg", "relative_intensity": null, "raman_active": true, "kinetic_energy": "P 73%, Si 23%"}, {"frequency_cm-1": 223, "symmetry": "Au (∥ b)", "relative_intensity": 6, "raman_active": false, "kinetic_energy": "P 97%"}, {"frequency_cm-1": 226, "symmetry": "Ag", "relative_intensity": null, "raman_active": true, "kinetic_energy": "P 93%"}, {"frequency_cm-1": 234, "symmetry": "Bg", "relative_intensity": null, "raman_active": true, "kinetic_energy": "P 78%, Si 17%"}, {"frequency_cm-1": 245, "symmetry": "Bg", "relative_intensity": null, "raman_active": true, "kinetic_energy": "Si 51%, P 49%"}, {"frequency_cm-1": 248, "symmetry": "Ag", "relative_intensity": null, "raman_active": true, "kinetic_energy": "P 79%, Si 20%"}, {"frequency_cm-1": 254, "symmetry": "Bu (⊥ b)", "relative_intensity": 40, "raman_active": false, "kinetic_energy": "P 64%, Si 35%"}, {"frequency_cm-1": 307, "symmetry": "Au (∥ b)", "relative_intensity": 0, "raman_active": false, "kinetic_energy": "P 93%"}, {"frequency_cm-1": 320, "symmetry": "Ag", "relative_intensity": null, "raman_active": true, "kinetic_energy": "P 90%"}, {"frequency_cm-1": 322, "symmetry": "Bu (⊥ b)", "relative_intensity": 22, "raman_active": false, "kinetic_energy": "P 75%, Si 24%", "motion": "stretches Si–P"}, {"frequency_cm-1": 340, "symmetry": "Bg", "relative_intensity": null, "raman_active": true, "kinetic_energy": "P 79%, Si 21%", "motion": "stretches Si–P"}, {"frequency_cm-1": 350, "symmetry": "Ag", "relative_intensity": null, "raman_active": true, "kinetic_energy": "Si 55%, P 45%", "motion": "stretches Si–P"}, {"frequency_cm-1": 350, "symmetry": "Bg", "relative_intensity": null, "raman_active": true, "kinetic_energy": "Si 55%, P 44%", "motion": "stretches Si–P"}, {"frequency_cm-1": 411, "symmetry": "Au (∥ b)", "relative_intensity": 100, "raman_active": false, "kinetic_energy": "Si 65%, P 35%", "motion": "stretches Si–P"}, {"frequency_cm-1": 413, "symmetry": "Bu (⊥ b)", "relative_intensity": 68, "raman_active": false, "kinetic_energy": "Si 62%, P 38%", "motion": "stretches Si–P"}, {"frequency_cm-1": 418, "symmetry": "Bu (⊥ b)", "relative_intensity": 0, "raman_active": false, "kinetic_energy": "Si 64%, P 36%", "motion": "stretches Si–P"}, {"frequency_cm-1": 423, "symmetry": "Au (∥ b)", "relative_intensity": 15, "raman_active": false, "kinetic_energy": "Si 66%, P 34%", "motion": "stretches Si–P"}, {"frequency_cm-1": 436, "symmetry": "Bg", "relative_intensity": null, "raman_active": true, "kinetic_energy": "Si 67%, P 33%", "motion": "stretches Si–P"}, {"frequency_cm-1": 442, "symmetry": "Ag", "relative_intensity": null, "raman_active": true, "kinetic_energy": "Si 67%, P 33%", "motion": "stretches Si–P"}, {"frequency_cm-1": 470, "symmetry": "Ag", "relative_intensity": null, "raman_active": true, "kinetic_energy": "Si 86%", "motion": "stretches Si–Si"}, {"frequency_cm-1": 472, "symmetry": "Au (∥ b)", "relative_intensity": 3, "raman_active": false, "kinetic_energy": "Si 88%", "motion": "stretches Si–Si"}]}, "structure": {"cell": {"a": 9.399, "b": 16.993, "c": 7.53, "beta": 122.49}, "sites": [["Ba", "4e", 0, 0.0559, 0.25], ["Ba", "4e", 0, 0.5641, 0.25], ["Ba", "4e", 0, 0.8068, 0.25], ["Si", "8f", 0.1507, 0.3173, 0.3456], ["P", "8f", 0.2392, 0.4239, 0.256], ["P", "8f", 0.2452, 0.1982, 0.2998]], "relaxed_in": "r²SCAN+rVV10", "starting_structure": "a guess, made by putting other elements into another crystal's structure, and relaxing or resizing it with learned potentials"}, "ground_state": {"method": "r²SCAN+rVV10", "program": "dft", "energy_above_hull_meV_per_atom": 5, "magnetic_order": "none"}, "notes_on_the_results": {"notes": ["The Born charges, as means over directions and each element's atoms, are 2.75 for Ba, 1.84 for Si and −2.98 for P. A line's dipole needn't follow from the mean Born charges, since their principal values run from 1.94 to 3.86 for Ba, from 0.91 to 3.27 for Si and from −4.25 to −2.23 for P.", "The remaining notes are on the crystal's structure and ground state.", "At its size, the gap in r²SCAN+rVV10 is typically 20 to 40% too narrow, by our tests, and can be under half the real one."]}, "run_times": {"this_property": ["r²SCAN+rVV10 finite-difference Γ-point phonons with their ground state (18 atoms, 48 k-points): 2.8 min on 16 vCPUs (AMD EPYC).", "r²SCAN DFPT permittivity and Born charges with their ground state (18 atoms, 48 k-points, further k-points of its own for the field's response): 57 s on 16 vCPUs (AMD EPYC).", "Together these used 60 vCPU-minutes."]}}